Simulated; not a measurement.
{"series": "Adsorption of the hydrogen halides on hydroxylated rutile SnO₂(110), with 4.7 terminal OH and 4.7 bridging OH per nm², beyond DFT", "what_changes": "the halogen", "about": "These values are gathered from the members' own records, and the series may have further members that aren't given here. A pair of members is compared in the methods that have both. The methods disagree on it if two put it in opposite orders, each by more than any stated margin, and it's otherwise too close to tell if one is within that margin. Signs are counted likewise. A percentage is null where the mean size is within the margin. Agreement between methods doesn't show that they're right.", "quantities": [{"quantity": "adsorption energy, in eV", "methods_and_checks": ["Plane-wave PAW DFT, with one adsorbate in a periodic slab's cell. A learned potential proposed the poses, r²SCAN+rVV10 relaxed the best, and the other functionals took its lowest structure, which they relaxed again on metals and left as it was elsewhere, so another form may be lower in them. Each value is for the lowest structure found in which the adsorbate stays whole, counted from the clean slab and the free adsorbate, and is negative for binding. A member that reacted in every start, or in effect in its lowest structure, is missing. Reactions weren't searched for and no barrier was calculated, so a member with no remark on a lower product may be only metastable too. Members can also differ in their cell, as each one's coverage shows, and unlike surfaces in their slab's thickness and in how fully they're ended. The methods beyond DFT are single points on r²SCAN+rVV10's structures. The RPA takes the whole slab and PBEsol's orbitals, and rSE adds renormalised single excitations. A CCSD(T)-corrected value is RPA+rSE's on the slab, or failing that r²SCAN+rVV10's, plus CCSD(T)'s difference from it on a capped cluster."], "members": [{"member": "HF", "note": "0.8 per nm²; H bonded to the surface's O at 1.25 Å, hydrogen-bonded, with 1 F–H bond much stretched; in r²SCAN+rVV10 its class is unchecked against measurements; its own record has a doubt; in RPA+rSE its class is unchecked against measurements", "RPA+rSE": -0.62, "RPA": -0.52, "r²SCAN+rVV10": -0.75, "rev-vdW-DF2": -0.63, "RPBE-D3": -0.5, "HSE06-D3": -0.7, "ωB97M-V": -0.65}, {"member": "HCl", "note": "0.8 per nm²; hydrogen-bonded; the search also met a lower product of a reaction, at -0.81 eV in r²SCAN+rVV10; in r²SCAN+rVV10 its class is unchecked against measurements; in RPA+rSE its class is unchecked against measurements", "RPA+rSE": -0.36, "RPA": -0.26, "r²SCAN+rVV10": -0.54, "rev-vdW-DF2": -0.47, "RPBE-D3": -0.41, "HSE06-D3": -0.55, "ωB97M-V": -0.4}], "agreement": {"margin": 0.05, "all methods": {"on_each_member's_sign": {"agree": 2, "disagree": 0}, "on_each_pair's_order": {"agree": 1, "disagree": 0}}, "RPA against RPA+rSE": {"on_each_member's_sign": {"agree": 2, "disagree": 0}, "on_each_pair's_order": {"agree": 1, "disagree": 0}, "mean_difference": 0.1, "mean_absolute_difference_as_percent_of_the_mean_size": 20.4, "mean_absolute_difference_in_changes_between_members_as_percent_of_their_mean_size": 0.0}, "r²SCAN+rVV10 against RPA+rSE": {"on_each_member's_sign": {"agree": 2, "disagree": 0}, "on_each_pair's_order": {"agree": 1, "disagree": 0}, "mean_difference": -0.155, "mean_absolute_difference_as_percent_of_the_mean_size": 31.6, "mean_absolute_difference_in_changes_between_members_as_percent_of_their_mean_size": 19.2}, "rev-vdW-DF2 against RPA+rSE": {"on_each_member's_sign": {"agree": 2, "disagree": 0}, "on_each_pair's_order": {"agree": 1, "disagree": 0}, "mean_difference": -0.06, "mean_absolute_difference_as_percent_of_the_mean_size": 12.2, "mean_absolute_difference_in_changes_between_members_as_percent_of_their_mean_size": 38.5}, "RPBE-D3 against RPA+rSE": {"on_each_member's_sign": {"agree": 2, "disagree": 0}, "on_each_pair's_order": {"agree": 1, "disagree": 0}, "mean_difference": 0.035, "mean_absolute_difference_as_percent_of_the_mean_size": 17.3, "mean_absolute_difference_in_changes_between_members_as_percent_of_their_mean_size": 65.4}, "HSE06-D3 against RPA+rSE": {"on_each_member's_sign": {"agree": 2, "disagree": 0}, "on_each_pair's_order": {"agree": 1, "disagree": 0}, "mean_difference": -0.135, "mean_absolute_difference_as_percent_of_the_mean_size": 27.6, "mean_absolute_difference_in_changes_between_members_as_percent_of_their_mean_size": 42.3}, "ωB97M-V against RPA+rSE": {"on_each_member's_sign": {"agree": 2, "disagree": 0}, "on_each_pair's_order": {"agree": 1, "disagree": 0}, "mean_difference": -0.035, "mean_absolute_difference_as_percent_of_the_mean_size": 7.1, "mean_absolute_difference_in_changes_between_members_as_percent_of_their_mean_size": 3.8}}}]}